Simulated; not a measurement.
{"formula": "Ni14CuIn", "space_group": "Amm2", "property": "magnetic ground state among collinear orders", "method": {"name": "r²SCAN", "program": "dft", "known_error": "On metals of V to Ni other than oxides and halides in our tests, it told rightly whether a magnet has a net moment or is an antiferromagnet in 82 of 96, made strong magnets' net moments 14% too large on average, and gave moments to 13 of 22 that have no magnetic order. Its competing phases and elements may have used any of our builds. Put on one zero, their energies agreed within 0.13 meV per atom in nine of ten, but about one magnetic run in fifty ended in another state."}, "notes": ["The moments are spins alone, and a site's is that within a sphere whose radius is about 0.4 of its atom's shortest bond.", "A label such as Ni1 counts that element's sites, in the structure's order.", "Moments that are too large can reverse the polarisation's sign, as they do in iron.", "In our tests r²SCAN made most magnetic metals' net moments too large, a few by over half. A weak moment can be several times too large, and even a large one may not be real."], "caution": "Some of these results are doubtful; see the notes after them.", "structure": {"cell": {"a": 8.202, "b": 5.01, "c": 8.68}, "sites": [["Ni", "2a", 0, 0, 0], ["Ni", "2a", 0, 0, 0.5006], ["Ni", "4c", 0.2416, 0, 0.163], ["Ni", "4c", 0.2489, 0, 0.6656], ["Ni", "4d", 0, 0.2489, 0.7483], ["Ni", "4e", 0.5, 0.2501, 0.083], ["Ni", "8f", 0.2396, 0.246, 0.9176], ["Cu", "2b", 0.5, 0, 0.835], ["In", "2b", 0.5, 0, 0.3334]], "relaxed_in": "r²SCAN", "starting_structure": "a guess, made by putting other elements into a known structure and scaling its cell"}, "values": {"magnetic_order": "ferromagnetic", "kind_of_order_is_decided_in_this_method": true, "net_moment_μB_per_formula_unit": 8.98, "magnetisation_T": 0.59, "site_moments_μB": {"Ni1": 0.8, "Ni2": 0.82, "Ni3": 0.73, "Ni4": 0.79, "Ni5": 0.81, "Ni6": 0.44, "Ni7": 0.7}, "spin_polarisation_at_fermi_level_percent": -67, "list_of_orders": [{"order": "parallel spins", "energy_meV_per_magnetic_atom": 0}, {"order": "spins opposed in all of the Ni4–Ni4 pairs at 4.12 Å (0.8 μB on only 6/7 of the Ni)", "energy_meV_per_magnetic_atom": 6.5}, {"order": "no moments", "energy_meV_per_magnetic_atom": 85}]}, "ground_state": {"method": "r²SCAN", "program": "dft", "energy_above_hull_meV_per_atom": 80}, "notes_on_the_results": {"notes": ["By their coarse meshes of k-points, the list's energies can be several meV off.", "The polarisation is averaged over about 0.1 eV, and is negative since it favours the minority spin.", "This is the lowest state found from 14 collinear starts. The list's distances and energies, per Ni, are from rougher runs with fewer k-points, on the structure relaxed from parallel spins. With the two compared states relaxed and with the full k-points, the best other state lies 6.1 meV per Ni higher."]}}